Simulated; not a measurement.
{"material": "P2₁3 ZrOS(110) on Pca2₁ Bi₂MoO₆(100)", "family": "junctions of semiconductors and insulators", "design": {"substrate": "Bi2MoO6", "film": "ZrOS", "fit": 1}, "method": "One abrupt interface between two stoichiometric slabs in vacuum, at 0 K, with the film strained to the substrate. Indices are on the axes of each space group's standard setting. Each crystal was relaxed beforehand in r²SCAN+rVV10 in VASP. The learned potential PET-MAD ranked its faces and endings, and with D3 chose the arrangement, and but for magnetic metals and some other magnets set the film's thinning and inner displacements and each slab's far face, which DFT holds as they are. r²SCAN+rVV10 in our DFT code (PAW, 480 eV, dipole correction) relaxed up to 6 Å on each side of the interface, and the same atoms of each slab alone, for up to three pairs of endings. The values are those of the pair with the highest work of separation less the cost of its two cuts, which is the potential's less what the bare slabs gain in DFT. Band edges are those of the unstrained bulk crystals in HSE06, plus any spin–orbit shift from r²SCAN in VASP, lined up by the atoms' potentials in each slab's middle, and followed to the interface along any field there.", "check_against_measurements": {"summary": "The valence offsets were compared with published measurements on 103 pairs, whatever face was measured, and the conduction offsets on 40, many of them derived from measured gaps. They were 0.91 and 0.93 eV off (root mean square). Half of the valence offsets were within 0.38 eV, but 19 missed by over 1 eV, and the worst by 3.9 eV. Sorted afterwards, those with a face that is said to be made neutral by a partly filled plane, or with a warning of a field, did no better than predicting no change, and those with a gap of over 6 eV were about 1.2 eV off. The work and the dipole are unchecked. About a fifth of the library was added after this comparison: most of its magnets, ordered alloys and semimetals, every crystal of over 24 atoms, and those with Pr, Nd or a noble gas.", "properties": {"valence offset": {"bar": "missed, with a mean error in a change of 0.92 eV, against a bar of 0.35 and 1.76 for predicting no change", "least_change_taken_as_resolved": "0.95 eV"}, "conduction offset": {"bar": "missed, with a mean error in a change of 0.70 eV, against a bar of 0.35 and 1.42 for predicting no change", "least_change_taken_as_resolved": "0.95 eV"}}}, "warnings": ["Only those faces of Bi₂MoO₆ that have small cells were tried, so it may have one of lower energy.", "Nothing tests how far the two crystals would react in time, or whether this interface could be grown. Other faces, endings or oxygen contents can give very different values."], "caution": "Some of these results are doubtful; see the notes after them.", "substrate": {"formula": "Bi2MoO6", "space_group": "Pca2_1", "lattice_lengths_A": [5.474, 16.184, 5.473], "face": "(100)", "cells_in_the_ending": 1, "outer_planes_before_relaxing": "O₃, O at 0.6 Å, Bi₂O₂ at 1.4 Å, Bi₂Mo₂ at 1.7 Å (the cut goes through a plane of O₆, and leaves it partly filled, with O₃)", "on_the_relaxed_bare_face": "each element's outermost atom lies at a depth of 0.0 Å for O, 0.9 Å for Bi and 1.1 Å for Mo", "hse06_gap_eV": 3.05, "r2scan_rvv10_gap_without_spin_orbit_coupling_eV": 2.25, "spin_orbit_coupling_included": true, "bare_ionisation_energy_eV": 7.92, "bare_electron_affinity_eV": 4.87}, "film": {"formula": "ZrOS", "space_group": "P2_13", "lattice_lengths_A": [5.708, 5.708, 5.708], "face": "(110)", "cells_in_the_ending": 1, "outer_planes_before_relaxing": "S, ZrOS at 0.7 Å, ZrO at 1.3 Å, ZrO at 2.0 Å", "on_the_relaxed_bare_face": "each element's outermost atom lies at a depth of 0.0 Å for S, 0.8 Å for O and 0.9 Å for Zr", "note": "The lattice lengths are the unstrained crystal's, and the bare levels the strained film's.", "hse06_gap_eV": 3.48, "r2scan_rvv10_gap_without_spin_orbit_coupling_eV": 2.82, "spin_orbit_coupling_included": true, "bare_ionisation_energy_eV": 7.2, "bare_electron_affinity_eV": 3.72}, "fit": "2 cells of ZrOS(110) on 1 of Bi₂MoO₆(100), with [001] along [001], in 88.6 Å² and 246 atoms; the film is strained by +0.2% and −4.1% in the plane and +2.1% along its normal", "values": {"valence_offset_eV": 1.35, "conduction_offset_eV": 1.78, "work_of_separation_J_per_m2": 1.36, "shortest_distance_across_A": 2.05, "interface_dipole_eV": 0.63, "alignment": "staggered (type II), with the lower conduction edge in Bi₂MoO₆ and the higher valence edge in ZrOS"}, "standard_errors": {}, "definitions": {"valence_offset_eV": "The film's valence edge less the substrate's.", "conduction_offset_eV": "The film's conduction edge less the substrate's.", "work_of_separation_J_per_m2": "The energy to part the interface into two relaxed slabs, with the film still strained.", "shortest_distance_across_A": "The shortest distance between an atom of the substrate and one of the film.", "interface_dipole_eV": "How far joining raises the film's levels against the substrate's, from where a common vacuum level puts them."}, "search": ["the learned potential PET-MAD, with D3's dispersion, relaxed 96 placings of 3 pairs of endings, and has a work of separation of 1.36 J/m² for this one", "Bi₂MoO₆ ends, before relaxing and in one cell of its face, in O₃, O at 0.6 Å, Bi₂O₂ at 1.4 Å, Bi₂Mo₂ at 1.7 Å (the cut goes through a plane of O₆, and leaves it partly filled, with O₃)", "ZrOS ends, before relaxing and in one cell of its face, in S, ZrOS at 0.7 Å, ZrO at 1.3 Å, ZrO at 2.0 Å", "ZrOS is chiral, and the search may have laid it in either hand"], "other_endings": ["in the same DFT with Bi₂MoO₆ ending in another arrangement of the same planes, which ranks 0.25 J/m² behind: valence offset +1.51 eV, conduction offset +1.94 eV, dipole +0.89 eV and work of separation 1.11 J/m², with a bare ionisation energy of 7.82 eV for Bi₂MoO₆ and Zr–O nearest across (its joined cell's furthest atom, of O, moved 2.51 Å; less sure, for a rearranged joined cell and a rearranged bare slab)", "in the same DFT with Bi₂MoO₆ ending in O, BiO at 0.8 Å, BiMoO at 1.2 Å, O₅ at 2.4 Å (the cut goes through a plane of O₄, and leaves it partly filled, with O), which ranks 0.54 J/m² behind: valence offset +0.34 eV, conduction offset +0.77 eV, dipole +0.71 eV and work of separation 0.73 J/m², with a bare ionisation energy of 6.83 eV for Bi₂MoO₆ and Zr–O nearest across (its joined cell's furthest atom, of O, moved 0.69 Å)"], "bonding": "shortest distance across 2.05 Å (Zr–O, the film's atom first); contacts within 1.17 times their covalent radii and 0.7 Å of both atoms' shortest: Zr–O 5.6 per nm² at 2.05–2.34 Å, O–Bi 1.1 per nm² at 2.20 Å, S–Bi 2.3 per nm² at 2.73–2.78 Å", "structure": {"cell_A": [[5.473, 0.0, 0.0], [0.0, 16.184, 0.0], [0.0, 0.0, 53.76]], "symbols": "O O O O O O Bi Bi Mo Mo Bi Bi O O O O O O O O O O O O Bi Bi Mo Mo Bi Bi O O O O O O O O O O O O Bi Bi Mo Mo Bi Bi O O O O O O O O O O O O Bi Bi Mo Mo Bi Bi O O O O O O O O O O O O Bi Bi Mo Mo Bi Bi O O O O O O O O O O O O Bi Bi Mo Mo Bi Bi O O O O O O O O O O O O Bi Bi Mo Mo Bi Bi O O O O O O S Zr O S Zr O O Zr Zr O S S S Zr O S Zr O O Zr Zr O S S S Zr O S Zr O O Zr Zr O S S S Zr O S Zr O O Zr Zr O S S S Zr O S Zr O O Zr Zr O S S S Zr O S Zr O O Zr Zr O S S S Zr O S Zr O O Zr Zr O S S S Zr O S Zr O O Zr Zr O S S S Zr O S Zr O O Zr Zr O S S S Zr O S Zr O O Zr Zr O S S", "substrate_atoms": 126, "positions_from_the_learned_potential_A": [[1.62, 3.78, 6.74], [3.43, 8.18, 6.85], [3.71, 16.05, 6.94], [3.98, 12.14, 7.12], [0.82, 13.6, 7.42], [3.8, 5.36, 7.45], [2.83, 14.69, 8.27], [5.03, 7.14, 7.58], [2.66, 4.1, 8.05], [5.42, 12.18, 8.07], [2.8, 9.57, 8.36], [5.06, 1.06, 7.98], [0.51, 10.44, 8.01], [3.34, 2.44, 8.45], [1.56, 4.74, 9.29], [1.95, 12.26, 9.38], [1.49, 16.1, 9.27], [4.36, 8.05, 9.4], [1.63, 8.14, 9.49], [4.22, 16.12, 9.59], [4.72, 12.56, 9.7], [4.21, 4.49, 9.94], [0.53, 2.42, 10.31], [3.42, 10.36, 10.59], [2.56, 1.27, 10.67], [0.11, 9.26, 10.81], [2.84, 12.1, 10.88], [0.1, 4.11, 10.94], [2.72, 6.79, 10.94], [5.44, 14.88, 11.05], [0.62, 5.87, 11.35], [3.19, 13.9, 11.26], [1.51, 11.81, 12.01], [2.04, 3.73, 12.02], [1.53, 0.03, 12.16], [4.36, 8.11, 12.19], [1.61, 8.12, 12.29], [4.28, 0.02, 12.31], [4.77, 3.78, 12.49], [4.2, 11.85, 12.59], [0.51, 13.89, 13.25], [3.34, 5.83, 13.32], [2.75, 14.92, 13.51], [0.08, 6.83, 13.53], [2.84, 4.06, 13.58], [0.1, 12.13, 13.67], [2.81, 9.36, 13.72], [0.02, 1.27, 13.74], [0.6, 10.36, 13.93], [3.25, 2.29, 14.0], [1.47, 4.33, 14.66], [2.03, 12.4, 14.75], [1.55, 16.16, 14.94], [4.35, 8.06, 14.95], [1.61, 8.06, 15.03], [4.28, 16.16, 15.04], [4.77, 12.4, 15.23], [4.2, 4.33, 15.33], [0.51, 2.29, 15.99], [3.34, 10.36, 16.06], [2.75, 1.27, 16.25], [0.08, 9.36, 16.27], [2.84, 12.13, 16.31], [0.1, 4.06, 16.41], [2.81, 6.83, 16.46], [0.02, 14.92, 16.47], [0.6, 5.83, 16.66], [3.25, 13.89, 16.73], [1.47, 11.85, 17.39], [2.03, 3.78, 17.49], [1.55, 0.02, 17.68], [4.35, 8.12, 17.69], [1.61, 8.12, 17.77], [4.28, 0.02, 17.78], [4.77, 3.78, 17.97], [4.2, 11.85, 18.06], [0.51, 13.89, 18.73], [3.34, 5.83, 18.8], [2.75, 14.92, 18.98], [0.08, 6.83, 19.0], [2.84, 4.06, 19.05], [0.1, 12.13, 19.14], [2.81, 9.36, 19.19], [0.02, 1.27, 19.21], [0.6, 10.36, 19.4], [3.25, 2.29, 19.47], [1.47, 4.33, 20.13], [2.03, 12.4, 20.23], [1.57, 0.01, 20.46], [4.37, 8.03, 20.46], [1.65, 8.08, 20.56], [4.3, 16.18, 20.59], [4.79, 12.48, 20.71], [4.17, 4.36, 20.7], [0.67, 2.37, 21.68], [3.45, 10.34, 21.35], [2.78, 1.27, 21.75], [0.07, 9.31, 21.83], [2.91, 12.04, 21.73], [5.46, 4.07, 21.84], [2.85, 6.94, 21.98], [5.44, 14.92, 22.02], [0.68, 5.71, 22.17], [3.38, 13.66, 22.49], [1.59, 11.58, 22.79], [2.41, 2.61, 24.39], [1.6, 0.04, 23.22], [4.31, 8.11, 23.25], [1.54, 8.05, 23.36], [4.33, 16.15, 23.48], [4.61, 3.85, 23.34], [4.55, 11.3, 23.55], [0.92, 13.7, 23.99], [2.34, 5.5, 24.24], [2.63, 14.99, 24.76], [0.15, 6.74, 24.35], [2.74, 4.13, 25.26], [0.31, 12.07, 24.52], [2.59, 8.99, 25.74], [0.25, 1.33, 24.59], [1.48, 11.02, 25.35], [4.41, 4.52, 25.82], [1.55, 4.19, 26.55], [0.98, 15.98, 25.88], [0.77, 7.87, 26.11], [4.81, 12.8, 25.85], [1.97, 15.86, 47.02], [2.35, 5.49, 46.06], [4.66, 0.87, 46.2], [1.23, 3.42, 46.74], [3.19, 2.04, 45.67], [3.85, 4.07, 45.63], [0.77, 14.07, 44.97], [0.39, 16.17, 44.93], [5.08, 4.56, 44.08], [1.91, 1.25, 44.28], [3.63, 14.8, 44.13], [4.61, 2.03, 43.5], [1.88, 4.03, 42.85], [2.33, 1.44, 42.21], [4.63, 4.8, 42.08], [0.88, 15.51, 42.17], [3.13, 6.12, 41.55], [3.59, 0.05, 41.35], [0.86, 2.01, 40.85], [0.4, 4.03, 40.65], [5.08, 0.59, 40.02], [1.9, 5.33, 40.1], [3.62, 2.71, 40.05], [4.59, 6.09, 39.4], [1.86, 0.01, 38.68], [2.35, 5.51, 38.06], [4.63, 0.77, 37.98], [0.89, 3.39, 38.03], [3.13, 2.07, 37.43], [3.59, 4.09, 37.23], [0.86, 6.05, 36.73], [0.4, 16.16, 36.53], [5.08, 4.63, 35.9], [1.9, 1.28, 35.97], [3.62, 14.85, 35.93], [4.59, 2.05, 35.28], [1.86, 4.05, 34.56], [2.35, 1.47, 33.94], [4.63, 4.82, 33.86], [0.89, 15.53, 33.91], [3.13, 6.12, 33.31], [3.59, 0.05, 33.11], [0.86, 2.01, 32.61], [0.41, 4.03, 32.42], [5.08, 0.59, 31.72], [1.9, 5.34, 31.86], [3.63, 2.72, 31.82], [4.61, 6.1, 31.16], [1.88, 0.02, 30.46], [2.38, 5.56, 29.82], [4.72, 0.8, 29.7], [0.9, 3.45, 29.84], [3.14, 2.07, 29.19], [3.58, 4.13, 28.91], [0.92, 6.08, 28.46], [0.52, 0.06, 28.13], [5.19, 4.6, 27.74], [1.86, 1.44, 27.9], [3.61, 14.94, 27.67], [4.57, 2.01, 27.01], [1.97, 7.77, 47.02], [2.35, 13.58, 46.06], [4.66, 8.96, 46.2], [1.23, 11.51, 46.74], [3.19, 10.13, 45.67], [3.85, 12.16, 45.63], [0.77, 5.98, 44.97], [0.39, 8.08, 44.93], [5.08, 12.65, 44.08], [1.91, 9.34, 44.28], [3.63, 6.71, 44.13], [4.61, 10.12, 43.5], [1.88, 12.12, 42.85], [2.33, 9.53, 42.21], [4.63, 12.89, 42.08], [0.88, 7.42, 42.17], [3.13, 14.21, 41.55], [3.59, 8.14, 41.35], [0.86, 10.1, 40.85], [0.4, 12.12, 40.65], [5.08, 8.68, 40.02], [1.9, 13.42, 40.1], [3.62, 10.8, 40.05], [4.59, 14.19, 39.4], [1.86, 8.1, 38.68], [2.35, 13.61, 38.06], [4.63, 8.87, 37.98], [0.89, 11.48, 38.03], [3.13, 10.17, 37.43], [3.59, 12.18, 37.23], [0.86, 14.14, 36.73], [0.4, 8.07, 36.53], [5.08, 12.73, 35.9], [1.9, 9.37, 35.97], [3.62, 6.76, 35.93], [4.59, 10.14, 35.28], [1.86, 12.14, 34.56], [2.35, 9.56, 33.94], [4.63, 12.91, 33.86], [0.89, 7.43, 33.91], [3.13, 14.21, 33.31], [3.59, 8.14, 33.11], [0.86, 10.1, 32.61], [0.38, 12.11, 32.43], [5.08, 8.68, 31.77], [1.88, 13.43, 31.89], [3.6, 10.81, 31.85], [4.59, 14.18, 31.12], [1.85, 8.11, 30.45], [2.24, 13.71, 29.86], [4.62, 8.88, 29.77], [0.78, 11.53, 29.84], [3.09, 10.17, 29.26], [3.38, 12.23, 29.02], [0.92, 14.15, 28.32], [0.38, 8.1, 28.25], [4.93, 12.81, 27.89], [1.9, 9.43, 27.79], [3.69, 6.81, 27.55], [4.61, 10.26, 27.18]], "relaxed_positions_A": [[1.62, 3.78, 6.74], [3.43, 8.18, 6.85], [3.71, 16.05, 6.94], [3.98, 12.14, 7.12], [0.82, 13.6, 7.42], [3.8, 5.36, 7.45], [2.83, 14.69, 8.27], [5.03, 7.14, 7.58], [2.66, 4.1, 8.05], [5.42, 12.18, 8.07], [2.8, 9.57, 8.36], [5.06, 1.06, 7.98], [0.51, 10.44, 8.01], [3.34, 2.44, 8.45], [1.56, 4.74, 9.29], [1.95, 12.26, 9.38], [1.49, 16.1, 9.27], [4.36, 8.05, 9.4], [1.63, 8.14, 9.49], [4.22, 16.12, 9.59], [4.72, 12.56, 9.7], [4.21, 4.49, 9.94], [0.53, 2.42, 10.31], [3.42, 10.36, 10.59], [2.56, 1.27, 10.67], [0.11, 9.26, 10.81], [2.84, 12.1, 10.88], [0.1, 4.11, 10.94], [2.72, 6.79, 10.94], [5.44, 14.88, 11.05], [0.62, 5.87, 11.35], [3.19, 13.9, 11.26], [1.51, 11.81, 12.01], [2.04, 3.73, 12.02], [1.53, 0.03, 12.16], [4.36, 8.11, 12.19], [1.61, 8.12, 12.29], [4.28, 0.02, 12.31], [4.77, 3.78, 12.49], [4.2, 11.85, 12.59], [0.51, 13.89, 13.25], [3.34, 5.83, 13.32], [2.75, 14.92, 13.51], [0.08, 6.83, 13.53], [2.84, 4.06, 13.58], [0.1, 12.13, 13.67], [2.81, 9.36, 13.72], [0.02, 1.27, 13.74], [0.6, 10.36, 13.93], [3.25, 2.29, 14.0], [1.47, 4.33, 14.66], [2.03, 12.4, 14.75], [1.55, 16.16, 14.94], [4.35, 8.06, 14.95], [1.61, 8.06, 15.03], [4.28, 16.16, 15.04], [4.77, 12.4, 15.23], [4.2, 4.33, 15.33], [0.51, 2.29, 15.99], [3.34, 10.36, 16.06], [2.75, 1.27, 16.25], [0.08, 9.36, 16.27], [2.84, 12.13, 16.31], [0.1, 4.06, 16.41], [2.81, 6.83, 16.46], [0.02, 14.92, 16.47], [0.6, 5.83, 16.66], [3.25, 13.89, 16.73], [1.47, 11.85, 17.39], [2.03, 3.78, 17.49], [1.55, 0.02, 17.68], [4.35, 8.12, 17.69], [1.61, 8.12, 17.77], [4.28, 0.02, 17.78], [4.77, 3.78, 17.97], [4.2, 11.85, 18.06], [0.51, 13.89, 18.73], [3.34, 5.83, 18.8], [2.75, 14.92, 18.98], [0.08, 6.83, 19.0], [2.84, 4.06, 19.05], [0.1, 12.13, 19.14], [2.81, 9.36, 19.19], [0.02, 1.27, 19.21], [0.6, 10.36, 19.4], [3.25, 2.29, 19.47], [1.47, 4.33, 20.13], [2.03, 12.4, 20.23], [1.57, 0.01, 20.45], [4.37, 8.02, 20.45], [1.65, 8.08, 20.54], [4.3, 16.18, 20.57], [4.79, 12.46, 20.7], [4.16, 4.36, 20.7], [0.67, 2.39, 21.69], [3.44, 10.33, 21.36], [2.78, 1.27, 21.78], [0.05, 9.31, 21.85], [2.9, 12.04, 21.74], [5.45, 4.09, 21.84], [2.83, 6.94, 21.98], [5.45, 14.94, 22.03], [0.67, 5.73, 22.13], [3.38, 13.65, 22.47], [1.55, 11.58, 22.77], [2.4, 2.6, 24.34], [1.58, 0.04, 23.2], [4.29, 8.11, 23.25], [1.51, 8.05, 23.34], [4.3, 16.18, 23.45], [4.59, 3.88, 23.34], [4.51, 11.3, 23.55], [0.91, 13.71, 23.98], [2.33, 5.51, 24.21], [2.6, 14.99, 24.77], [0.14, 6.75, 24.37], [2.73, 4.12, 25.22], [0.3, 12.06, 24.5], [2.59, 9.01, 25.72], [0.22, 1.36, 24.59], [1.47, 11.03, 25.33], [4.37, 4.49, 25.82], [1.53, 4.18, 26.5], [0.97, 15.99, 25.86], [0.75, 7.89, 26.07], [4.83, 12.8, 25.84], [1.95, 15.84, 47.01], [2.34, 5.47, 46.05], [4.64, 0.85, 46.18], [1.21, 3.4, 46.73], [3.18, 2.02, 45.66], [3.84, 4.05, 45.61], [0.76, 14.06, 44.96], [0.37, 16.16, 44.91], [5.07, 4.54, 44.07], [1.9, 1.23, 44.27], [3.62, 14.78, 44.12], [4.59, 2.02, 43.48], [1.87, 4.02, 42.84], [2.31, 1.42, 42.2], [4.61, 4.78, 42.07], [0.87, 15.5, 42.16], [3.12, 6.1, 41.54], [3.58, 0.03, 41.34], [0.84, 1.99, 40.84], [0.38, 4.01, 40.64], [5.07, 0.57, 40.01], [1.88, 5.31, 40.08], [3.61, 2.7, 40.04], [4.58, 6.08, 39.39], [1.84, -0.01, 38.67], [2.34, 5.5, 38.05], [4.62, 0.76, 37.97], [0.87, 3.37, 38.02], [3.12, 2.06, 37.41], [3.58, 4.08, 37.22], [0.84, 6.04, 36.72], [0.38, 16.15, 36.52], [5.07, 4.62, 35.89], [1.88, 1.27, 35.96], [3.61, 14.83, 35.92], [4.58, 2.03, 35.26], [1.84, 4.04, 34.55], [2.34, 1.45, 33.92], [4.62, 4.81, 33.85], [0.87, 15.51, 33.9], [3.12, 6.1, 33.29], [3.58, 0.03, 33.1], [0.84, 1.99, 32.6], [0.39, 4.01, 32.41], [5.07, 0.58, 31.72], [1.89, 5.32, 31.84], [3.62, 2.71, 31.8], [4.59, 6.09, 31.13], [1.87, 0.0, 30.46], [2.36, 5.55, 29.81], [4.7, 0.79, 29.69], [0.88, 3.43, 29.82], [3.12, 2.05, 29.18], [3.56, 4.13, 28.89], [0.91, 6.08, 28.44], [0.49, 0.06, 28.14], [5.17, 4.6, 27.73], [1.86, 1.42, 27.87], [3.6, 14.92, 27.63], [4.57, 2.0, 27.0], [1.95, 7.75, 47.01], [2.34, 13.57, 46.05], [4.64, 8.94, 46.18], [1.21, 11.49, 46.73], [3.18, 10.11, 45.66], [3.84, 12.15, 45.61], [0.76, 5.97, 44.96], [0.37, 8.06, 44.91], [5.07, 12.64, 44.07], [1.9, 9.32, 44.27], [3.62, 6.69, 44.12], [4.59, 10.11, 43.48], [1.87, 12.11, 42.84], [2.31, 9.52, 42.2], [4.61, 12.87, 42.07], [0.87, 7.4, 42.16], [3.12, 14.2, 41.54], [3.58, 8.12, 41.34], [0.84, 10.08, 40.84], [0.38, 12.1, 40.64], [5.07, 8.66, 40.01], [1.88, 13.4, 40.08], [3.61, 10.79, 40.04], [4.58, 14.17, 39.39], [1.84, 8.08, 38.67], [2.34, 13.59, 38.05], [4.62, 8.85, 37.97], [0.87, 11.46, 38.02], [3.12, 10.15, 37.41], [3.58, 12.17, 37.22], [0.84, 14.13, 36.72], [0.38, 8.06, 36.52], [5.07, 12.71, 35.89], [1.88, 9.36, 35.96], [3.61, 6.74, 35.92], [4.58, 10.13, 35.26], [1.84, 12.13, 34.55], [2.34, 9.54, 33.92], [4.62, 12.9, 33.85], [0.87, 7.42, 33.9], [3.12, 14.2, 33.29], [3.58, 8.12, 33.1], [0.84, 10.08, 32.6], [0.37, 12.09, 32.42], [5.07, 8.66, 31.77], [1.87, 13.41, 31.87], [3.59, 10.8, 31.83], [4.58, 14.17, 31.1], [1.84, 8.09, 30.44], [2.23, 13.69, 29.86], [4.62, 8.87, 29.75], [0.78, 11.51, 29.82], [3.09, 10.16, 29.24], [3.37, 12.22, 29.01], [0.9, 14.14, 28.32], [0.37, 8.1, 28.24], [4.92, 12.8, 27.89], [1.9, 9.41, 27.77], [3.69, 6.82, 27.51], [4.61, 10.27, 27.16]], "largest_force_eV_per_A": 0.07}, "notes_on_the_results": {"warnings": ["Bi₂MoO₆'s bare levels, and so the dipole, are those of its partly filled plane, and may be far from a real surface's. So may the line-up, where the crystals hardly bond.", "The joined cell has rearranged, moving an atom of O in Bi₂MoO₆ by 2.6 Å, and another search could end elsewhere.", "Alone, the slab of Bi₂MoO₆ has rearranged, moving an atom of O by 1.6 Å. Its bare levels are that slab's, and the work is measured against it."]}, "run_times": ["structure search with the learned potential PET-MAD and D3 (246 atoms): 1,708 s on 16 vCPUs (AMD EPYC).", "r²SCAN+rVV10 potentials and edges of a bulk crystal in our DFT code, 2 runs (12 to 36 atoms): 5 to 11 s each on 16 vCPUs (AMD EPYC).", "HSE06 band edges of a bulk crystal in our DFT code (36 atoms): 47 s on 60 vCPUs (AMD EPYC).", "HSE06 band edges of a bulk crystal in our DFT code (12 atoms): 12 s on 16 vCPUs (AMD EPYC).", "r²SCAN+rVV10 relaxation of a slab in our DFT code, 8 runs (120 to 246 atoms): 152 to 3,974 s each on 16 vCPUs (Intel Xeon).", "r²SCAN+rVV10 single point of a slab in our DFT code, 7 runs (120 to 246 atoms): 77 to 1,229 s each on 16 vCPUs (Intel Xeon)."]}